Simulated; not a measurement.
{"material": "R-3 TiNb₃O₆(10-11) on F-43m AlSb(110)", "family": "junctions of semiconductors and insulators", "design": {"substrate": "AlSb", "film": "TiNb3O6", "fit": 1}, "method": "One abrupt interface between two stoichiometric slabs in vacuum, at 0 K, with the film strained to the substrate. Indices are on the axes of each space group's standard setting. Each crystal was relaxed beforehand in r²SCAN+rVV10 in VASP. The learned potential PET-MAD ranked its faces and endings, and with D3 chose the arrangement, and but for magnetic metals and some other magnets set the film's thinning and inner displacements and each slab's far face, which DFT holds as they are. r²SCAN+rVV10 in our DFT code (PAW, 480 eV, dipole correction) relaxed up to 6 Å on each side of the interface, and the same atoms of each slab alone, for up to three pairs of endings. The values are those of the pair with the highest work of separation less the cost of its two cuts, which is the potential's less what the bare slabs gain in DFT. Band edges are those of the unstrained bulk crystals in HSE06, plus any spin–orbit shift from r²SCAN in VASP, lined up by the atoms' potentials in each slab's middle, and followed to the interface along any field there.", "check_against_measurements": {"summary": "The valence offsets were compared with published measurements on 103 pairs, whatever face was measured, and the conduction offsets on 40, many of them derived from measured gaps. They were 0.91 and 0.93 eV off (root mean square). Half of the valence offsets were within 0.38 eV, but 19 missed by over 1 eV, and the worst by 3.9 eV. Sorted afterwards, those with a face that is said to be made neutral by a partly filled plane, or with a warning of a field, did no better than predicting no change, and those with a gap of over 6 eV were about 1.2 eV off. The work and the dipole are unchecked. About a fifth of the library was added after this comparison: most of its magnets, ordered alloys and semimetals, every crystal of over 24 atoms, and those with Pr, Nd or a noble gas.", "properties": {"valence offset": {"bar": "missed, with a mean error in a change of 0.92 eV, against a bar of 0.35 and 1.76 for predicting no change", "least_change_taken_as_resolved": "0.95 eV"}, "conduction offset": {"bar": "missed, with a mean error in a change of 0.70 eV, against a bar of 0.35 and 1.42 for predicting no change", "least_change_taken_as_resolved": "0.95 eV"}}}, "known_limit": "Our DFT code often warns that a k-mesh, which is shifted off Γ, lacks the crystal's symmetry. For 107 bulk crystals with that warning, the HSE06 gaps were within 0.1 eV of VASP's. Its effect on the slabs is untested.", "warnings": ["Nothing tests how far the two crystals would react in time, or whether this interface could be grown. Other faces, endings or oxygen contents can give very different values."], "substrate": {"formula": "AlSb", "space_group": "F-43m", "lattice_lengths_A": [6.165, 6.165, 6.165], "face": "(110)", "cells_in_the_ending": 1, "outer_planes_before_relaxing": "AlSb, AlSb at 2.2 Å", "on_the_relaxed_bare_face": "each element's outermost atom lies at a depth of 0.0 Å for Sb and 0.8 Å for Al", "hse06_gap_eV": 1.55, "r2scan_rvv10_gap_without_spin_orbit_coupling_eV": 1.45, "spin_orbit_coupling_included": true, "bare_ionisation_energy_eV": 5.07, "bare_electron_affinity_eV": 3.51}, "film": {"formula": "TiNb3O6", "space_group": "R-3", "lattice_lengths_A": [7.904, 7.904, 14.392], "face": "(10-11)", "cells_in_the_ending": 1, "outer_planes_before_relaxing": "O, O at 0.5 Å, TiNbO at 0.9 Å, O₂ at 1.5 Å", "on_the_relaxed_bare_face": "each element's outermost atom lies at a depth of 0.0 Å for O, 0.7 Å for Nb and 1.1 Å for Ti", "note": "The lattice lengths are the unstrained crystal's, and the bare levels the strained film's.", "hse06_gap_eV": 1.35, "r2scan_rvv10_gap_without_spin_orbit_coupling_eV": 0.72, "spin_orbit_coupling_included": true, "bare_ionisation_energy_eV": 4.83, "bare_electron_affinity_eV": 3.48}, "fit": "2 cells of TiNb₃O₆(10-11) on 3 of AlSb(110), with [1-210] along [1-1-2], in 80.6 Å² and 226 atoms; the film is strained by +0.5% and −4.5% in the plane and +1.5% along its normal", "values": {"valence_offset_eV": -0.58, "conduction_offset_eV": -0.79, "work_of_separation_J_per_m2": 1.29, "shortest_distance_across_A": 1.79, "interface_dipole_eV": -0.82, "alignment": "staggered (type II), with the lower conduction edge in TiNb₃O₆ and the higher valence edge in AlSb"}, "standard_errors": {}, "definitions": {"valence_offset_eV": "The film's valence edge less the substrate's.", "conduction_offset_eV": "The film's conduction edge less the substrate's.", "work_of_separation_J_per_m2": "The energy to part the interface into two relaxed slabs, with the film still strained.", "shortest_distance_across_A": "The shortest distance between an atom of the substrate and one of the film.", "interface_dipole_eV": "How far joining raises the film's levels against the substrate's, from where a common vacuum level puts them."}, "search": ["the learned potential PET-MAD, with D3's dispersion, relaxed 32 placings, and has a work of separation of 1.32 J/m² for this one", "AlSb ends, before relaxing and in one cell of its face, in AlSb, AlSb at 2.2 Å", "TiNb₃O₆ ends, before relaxing and in one cell of its face, in O, O at 0.5 Å, TiNbO at 0.9 Å, O₂ at 1.5 Å"], "other_endings": [], "bonding": "shortest distance across 1.79 Å (O–Al, the film's atom first); contacts within 1.17 times their covalent radii and 0.7 Å of both atoms' shortest: O–Al 3.7 per nm² at 1.79–1.87 Å, Ti–Sb 2.5 per nm² at 2.78–2.87 Å, Nb–Sb 1.2 per nm² at 3.11 Å", "structure": {"cell_A": [[4.359, 6.165, 0.0], [-8.719, 6.165, 0.0], [0.0, 0.0, 61.44]], "symbols": "Al Sb Al Sb Al Sb Al Sb Al Sb Al Sb Al Sb Al Sb Al Sb Al Sb Al Sb Al Sb Al Sb Al Sb Al Sb Al Sb Al Sb Al Sb Al Sb Al Sb Al Sb Al Sb Al Sb Al Sb Al Sb Al Sb Al Sb Al Sb Al Sb Al Sb Al Sb Al Sb Al Sb O O Nb Ti O O O Nb Nb O O Nb Nb O O O Ti Nb O O O O Nb Ti O O O Nb Nb O O Nb Nb O O O Ti Nb O O O O Nb Ti O O O Nb Nb O O Nb Nb O O O Ti Nb O O O O Nb Ti O O O Nb Nb O O Nb Nb O O O Ti Nb O O O O Nb Ti O O O Nb Nb O O Nb Nb O O O Ti Nb O O O O Nb Ti O O O Nb Nb O O Nb Nb O O O Ti Nb O O O O Nb Ti O O O Nb Nb O O Nb Nb O O O Ti Nb O O O O Nb Ti O O O Nb Nb O O Nb Nb O O O Ti Nb O O", "substrate_atoms": 66, "positions_from_the_learned_potential_A": [[-4.37, 6.65, 7.75], [-2.18, 7.9, 6.94], [-2.18, 9.22, 9.27], [-4.36, 10.77, 9.41], [-4.36, 6.19, 11.57], [-2.18, 7.74, 11.52], [-2.18, 9.25, 13.73], [-4.36, 10.79, 13.73], [-4.36, 6.17, 15.91], [-2.18, 7.71, 15.91], [-2.18, 9.25, 18.09], [-4.36, 10.79, 18.09], [-4.36, 6.17, 20.27], [-2.18, 7.71, 20.27], [-2.18, 9.25, 22.45], [-4.36, 10.79, 22.45], [-4.37, 6.11, 24.69], [-2.21, 7.66, 24.57], [-2.29, 9.22, 26.72], [-4.34, 10.91, 26.8], [-4.41, 5.85, 29.17], [-2.43, 7.84, 28.92], [-0.01, 0.49, 7.75], [-6.54, 7.9, 6.94], [-6.54, 9.22, 9.27], [0.0, 4.61, 9.41], [-0.0, 0.02, 11.57], [-6.54, 7.74, 11.52], [-6.54, 9.25, 13.73], [0.0, 4.62, 13.73], [0.0, 0.0, 15.91], [-6.54, 7.71, 15.91], [-6.54, 9.25, 18.09], [0.0, 4.62, 18.09], [-8.72, 6.17, 20.27], [-6.54, 7.71, 20.27], [2.18, 3.08, 22.45], [0.0, 4.62, 22.45], [0.01, 0.05, 24.6], [-6.51, 7.73, 24.61], [2.24, 3.2, 26.72], [-0.06, 4.57, 26.83], [-8.46, 6.25, 29.02], [-6.33, 7.81, 28.81], [-0.01, 6.65, 7.75], [-2.18, 1.73, 6.94], [-2.18, 3.06, 9.27], [-4.36, 4.61, 9.41], [-0.0, 6.19, 11.57], [-2.18, 1.57, 11.52], [-2.18, 3.08, 13.73], [-4.36, 4.62, 13.73], [0.0, 6.17, 15.91], [-2.18, 1.54, 15.91], [-2.18, 3.08, 18.09], [-4.36, 4.62, 18.09], [0.0, 6.17, 20.27], [-2.18, 1.54, 20.27], [-2.18, 3.08, 22.45], [-4.36, 4.62, 22.45], [-0.02, 6.13, 24.65], [2.15, 7.68, 24.59], [-2.2, 2.96, 26.82], [-4.38, 4.49, 26.85], [-0.26, 6.35, 28.82], [2.15, 7.61, 28.99], [-5.0, 7.8, 54.5], [0.95, 2.88, 54.07], [-5.72, 9.44, 53.76], [0.11, 4.43, 53.34], [-1.68, 4.04, 53.53], [2.05, 5.07, 53.17], [-0.32, 6.25, 52.95], [-4.98, 7.08, 52.7], [1.17, 1.85, 52.23], [-0.94, 1.38, 52.08], [0.27, 3.74, 51.6], [-1.84, 3.24, 51.53], [2.23, 4.22, 51.15], [-2.45, 5.03, 50.83], [1.66, 6.23, 50.61], [-7.75, 7.34, 50.25], [-2.95, 6.69, 50.11], [-5.86, 7.95, 50.04], [-3.85, 8.51, 49.66], [2.13, 3.6, 49.21], [-3.07, 6.33, 48.29], [-5.8, 7.58, 47.84], [-3.78, 8.13, 47.47], [2.02, 3.23, 47.39], [0.3, 2.59, 47.25], [-4.75, 9.84, 46.88], [1.57, 4.9, 46.67], [3.45, 5.71, 46.34], [0.9, 6.67, 45.96], [-1.18, 6.17, 45.81], [-6.51, 8.55, 45.42], [0.12, 1.88, 45.27], [-4.61, 9.01, 44.89], [-0.56, 3.64, 44.56], [-5.13, 11.04, 44.34], [0.72, 5.96, 43.98], [-1.0, 5.32, 43.84], [2.61, 6.58, 43.75], [0.28, 0.97, 43.4], [-4.64, 8.39, 42.94], [-1.12, 4.95, 42.02], [2.69, 6.2, 41.56], [-1.83, 6.75, 41.2], [-4.75, 8.02, 41.11], [-6.48, 7.38, 40.98], [-0.62, 2.3, 40.61], [-5.2, 9.69, 40.4], [-1.14, 4.33, 40.07], [2.84, 5.29, 39.69], [0.76, 4.8, 39.54], [-4.57, 7.17, 39.15], [-0.11, 6.67, 39.0], [-0.49, 1.46, 38.62], [1.39, 2.26, 38.29], [-1.01, 3.5, 38.07], [2.67, 4.58, 37.71], [0.94, 3.94, 37.57], [-1.98, 5.21, 37.48], [0.05, 5.76, 37.13], [-2.69, 7.01, 36.67], [0.83, 3.57, 35.74], [-1.94, 4.85, 35.3], [0.1, 5.4, 34.94], [-2.81, 6.66, 34.84], [2.0, 5.99, 34.76], [-7.41, 7.09, 34.32], [-1.14, 2.15, 34.14], [0.75, 2.96, 33.82], [-1.77, 3.95, 33.44], [-6.06, 9.59, 33.32], [-2.62, 5.83, 32.85], [1.82, 5.3, 32.77], [-0.7, 6.28, 32.37], [-5.49, 7.07, 31.97], [0.84, 2.1, 31.84], [-1.97, 3.36, 31.47], [-5.92, 8.84, 31.35], [-0.03, 3.86, 31.25], [1.97, 4.36, 30.92], [-0.59, 5.6, 30.4], [1.54, 7.8, 54.5], [-1.23, 9.04, 54.07], [-3.54, 3.27, 53.76], [-2.07, 10.59, 53.34], [-3.86, 10.2, 53.53], [-4.49, 5.07, 53.17], [-6.86, 6.25, 52.95], [1.55, 7.08, 52.7], [-1.01, 8.01, 52.23], [-3.12, 7.55, 52.08], [-1.91, 9.9, 51.6], [-4.02, 9.41, 51.53], [-4.31, 4.22, 51.15], [-4.63, 11.2, 50.83], [-4.88, 6.23, 50.61], [-1.21, 7.34, 50.25], [3.59, 6.69, 50.11], [0.68, 7.95, 50.04], [-1.67, 2.35, 49.66], [-4.41, 3.6, 49.21], [3.47, 6.33, 48.29], [0.74, 7.58, 47.84], [-1.6, 1.96, 47.47], [-4.52, 3.23, 47.39], [-1.88, 8.76, 47.25], [-2.57, 3.67, 46.88], [-4.97, 4.9, 46.67], [-3.09, 5.71, 46.34], [-5.64, 6.67, 45.96], [-7.72, 6.17, 45.81], [0.03, 8.55, 45.42], [-2.06, 8.05, 45.27], [-2.43, 2.84, 44.89], [-2.74, 9.81, 44.56], [-2.95, 4.88, 44.34], [-5.82, 5.96, 43.98], [-3.18, 11.48, 43.84], [-3.93, 6.58, 43.75], [-1.9, 7.14, 43.4], [-2.46, 2.22, 42.94], [-3.3, 11.11, 42.02], [-3.85, 6.2, 41.56], [0.35, 0.59, 41.2], [-2.57, 1.86, 41.11], [0.06, 7.38, 40.98], [-2.8, 8.46, 40.61], [-3.02, 3.53, 40.4], [-3.32, 10.5, 40.07], [-3.7, 5.29, 39.69], [-5.78, 4.8, 39.54], [1.97, 7.17, 39.15], [-6.65, 6.67, 39.0], [-2.67, 7.63, 38.62], [-0.79, 8.43, 38.29], [-3.19, 9.67, 38.07], [-3.87, 4.58, 37.71], [-1.24, 10.11, 37.57], [-4.16, 11.37, 37.48], [-6.49, 5.76, 37.13], [-0.51, 0.84, 36.67], [-1.35, 9.74, 35.74], [-4.09, 10.98, 35.31], [-6.42, 5.38, 34.92], [-0.64, 0.49, 34.85], [-4.54, 6.02, 34.64], [-0.85, 7.13, 34.34], [-3.26, 8.32, 34.13], [-1.38, 9.16, 33.76], [-3.95, 10.07, 33.44], [-3.86, 3.5, 33.18], [3.88, 5.78, 32.92], [-4.74, 5.34, 32.65], [-7.32, 6.23, 32.35], [1.19, 7.11, 32.06], [-1.17, 8.34, 31.79], [-4.14, 9.29, 31.5], [-3.61, 2.56, 31.24], [-2.29, 9.98, 31.15], [-4.65, 4.66, 30.57], [-7.69, 5.49, 30.45]], "relaxed_positions_A": [[-4.37, 6.65, 7.75], [-2.18, 7.9, 6.94], [-2.18, 9.22, 9.27], [-4.36, 10.77, 9.41], [-4.36, 6.19, 11.57], [-2.18, 7.74, 11.52], [-2.18, 9.25, 13.73], [-4.36, 10.79, 13.73], [-4.36, 6.17, 15.91], [-2.18, 7.71, 15.91], [-2.18, 9.25, 18.09], [-4.36, 10.79, 18.09], [-4.36, 6.17, 20.27], [-2.18, 7.71, 20.27], [-2.18, 9.25, 22.45], [-4.36, 10.79, 22.45], [-4.38, 6.11, 24.68], [-2.21, 7.66, 24.57], [-2.3, 9.21, 26.71], [-4.33, 10.92, 26.82], [-4.38, 5.86, 29.18], [-2.42, 7.83, 28.93], [-0.01, 0.49, 7.75], [-6.54, 7.9, 6.94], [-6.54, 9.22, 9.27], [0.0, 4.61, 9.41], [-0.0, 0.02, 11.57], [-6.54, 7.74, 11.52], [-6.54, 9.25, 13.73], [0.0, 4.62, 13.73], [0.0, 0.0, 15.91], [-6.54, 7.71, 15.91], [-6.54, 9.25, 18.09], [0.0, 4.62, 18.09], [-8.72, 6.17, 20.27], [-6.54, 7.71, 20.27], [2.18, 3.08, 22.45], [0.0, 4.62, 22.45], [0.01, 0.05, 24.6], [-6.51, 7.73, 24.62], [2.24, 3.2, 26.72], [-0.06, 4.56, 26.83], [-8.47, 6.27, 29.05], [-6.32, 7.78, 28.81], [-0.01, 6.65, 7.75], [-2.18, 1.73, 6.94], [-2.18, 3.06, 9.27], [-4.36, 4.61, 9.41], [-0.0, 6.19, 11.57], [-2.18, 1.57, 11.52], [-2.18, 3.08, 13.73], [-4.36, 4.62, 13.73], [0.0, 6.17, 15.91], [-2.18, 1.54, 15.91], [-2.18, 3.08, 18.09], [-4.36, 4.62, 18.09], [0.0, 6.17, 20.27], [-2.18, 1.54, 20.27], [-2.18, 3.08, 22.45], [-4.36, 4.62, 22.45], [-0.02, 6.13, 24.64], [2.15, 7.68, 24.6], [-2.22, 2.98, 26.81], [-4.4, 4.51, 26.87], [-0.25, 6.34, 28.81], [2.13, 7.58, 28.97], [-4.98, 7.8, 54.49], [0.96, 2.87, 54.06], [-5.71, 9.43, 53.75], [0.12, 4.42, 53.33], [-1.67, 4.03, 53.52], [2.06, 5.06, 53.16], [-0.31, 6.24, 52.94], [-4.97, 7.07, 52.69], [1.19, 1.84, 52.22], [-0.92, 1.38, 52.07], [0.28, 3.73, 51.59], [-1.82, 3.23, 51.52], [2.24, 4.21, 51.14], [-2.44, 5.02, 50.82], [1.67, 6.23, 50.6], [-7.74, 7.33, 50.24], [-2.94, 6.68, 50.1], [-5.84, 7.94, 50.03], [-3.83, 8.5, 49.65], [2.15, 3.59, 49.2], [-3.05, 6.32, 48.28], [-5.79, 7.57, 47.82], [-3.76, 8.12, 47.46], [2.03, 3.22, 47.38], [0.31, 2.58, 47.24], [-4.73, 9.83, 46.87], [1.58, 4.89, 46.66], [3.47, 5.7, 46.33], [0.91, 6.66, 45.95], [-1.17, 6.17, 45.8], [-6.5, 8.54, 45.41], [0.14, 1.87, 45.26], [-4.6, 9.0, 44.88], [-0.55, 3.63, 44.55], [-5.12, 11.03, 44.33], [0.73, 5.95, 43.97], [-0.99, 5.31, 43.83], [2.63, 6.58, 43.74], [0.3, 0.96, 43.39], [-4.63, 8.38, 42.93], [-1.11, 4.94, 42.01], [2.7, 6.19, 41.55], [-1.82, 6.74, 41.19], [-4.74, 8.01, 41.1], [-6.46, 7.37, 40.97], [-0.61, 2.29, 40.6], [-5.19, 9.68, 40.39], [-1.13, 4.32, 40.06], [2.86, 5.29, 39.68], [0.77, 4.79, 39.53], [-4.55, 7.16, 39.14], [-0.1, 6.66, 38.99], [-0.47, 1.45, 38.61], [1.4, 2.26, 38.28], [-0.99, 3.49, 38.06], [2.68, 4.57, 37.7], [0.96, 3.93, 37.56], [-1.97, 5.2, 37.47], [0.06, 5.75, 37.12], [-2.68, 7.0, 36.66], [0.84, 3.56, 35.73], [-1.93, 4.84, 35.28], [0.11, 5.38, 34.94], [-2.81, 6.66, 34.83], [1.99, 6.01, 34.76], [-7.4, 7.09, 34.35], [-1.14, 2.16, 34.13], [0.77, 2.94, 33.8], [-1.76, 3.96, 33.4], [-6.04, 9.57, 33.33], [-2.6, 5.84, 32.86], [1.85, 5.28, 32.78], [-0.7, 6.29, 32.36], [-5.45, 7.09, 31.98], [0.86, 2.12, 31.85], [-1.93, 3.32, 31.46], [-5.88, 8.83, 31.35], [-0.0, 3.88, 31.23], [2.01, 4.37, 30.94], [-0.57, 5.61, 30.41], [1.56, 7.8, 54.49], [-1.22, 9.03, 54.06], [-3.53, 3.26, 53.75], [-2.06, 10.58, 53.33], [-3.85, 10.19, 53.52], [-4.47, 5.06, 53.16], [-6.85, 6.24, 52.94], [1.57, 7.07, 52.69], [-0.99, 8.0, 52.22], [-3.1, 7.54, 52.07], [-1.9, 9.9, 51.59], [-4.0, 9.4, 51.52], [-4.3, 4.21, 51.14], [-4.62, 11.19, 50.82], [-4.87, 6.23, 50.6], [-1.2, 7.33, 50.24], [3.6, 6.68, 50.1], [0.7, 7.94, 50.03], [-1.65, 2.34, 49.65], [-4.39, 3.59, 49.2], [3.48, 6.32, 48.28], [0.75, 7.57, 47.82], [-1.58, 1.95, 47.46], [-4.51, 3.22, 47.38], [-1.87, 8.75, 47.24], [-2.55, 3.66, 46.87], [-4.95, 4.89, 46.66], [-3.07, 5.7, 46.33], [-5.63, 6.66, 45.95], [-7.71, 6.17, 45.8], [0.04, 8.54, 45.41], [-2.04, 8.04, 45.26], [-2.42, 2.83, 44.88], [-2.72, 9.8, 44.55], [-2.94, 4.87, 44.33], [-5.81, 5.95, 43.97], [-3.17, 11.48, 43.83], [-3.91, 6.58, 43.74], [-1.88, 7.13, 43.39], [-2.45, 2.21, 42.93], [-3.29, 11.11, 42.01], [-3.84, 6.19, 41.55], [0.36, 0.58, 41.19], [-2.56, 1.85, 41.1], [0.08, 7.37, 40.97], [-2.79, 8.45, 40.6], [-3.01, 3.52, 40.39], [-3.31, 10.49, 40.06], [-3.68, 5.29, 39.68], [-5.76, 4.79, 39.53], [1.98, 7.16, 39.14], [-6.63, 6.66, 38.99], [-2.65, 7.62, 38.61], [-0.78, 8.42, 38.28], [-3.17, 9.66, 38.06], [-3.86, 4.57, 37.7], [-1.22, 10.1, 37.56], [-4.15, 11.36, 37.47], [-6.47, 5.75, 37.12], [-0.5, 0.84, 36.66], [-1.34, 9.73, 35.73], [-4.09, 10.98, 35.29], [-6.41, 5.37, 34.91], [-0.64, 0.49, 34.84], [-4.55, 6.04, 34.66], [-0.82, 7.12, 34.35], [-3.25, 8.32, 34.12], [-1.36, 9.14, 33.75], [-3.94, 10.07, 33.42], [-3.84, 3.5, 33.16], [3.89, 5.79, 32.93], [-4.72, 5.34, 32.67], [-7.3, 6.26, 32.35], [1.23, 7.1, 32.07], [-1.17, 8.35, 31.78], [-4.11, 9.31, 31.47], [-3.56, 2.5, 31.27], [-2.26, 10.0, 31.16], [-4.63, 4.67, 30.61], [-7.66, 5.52, 30.47]], "largest_force_eV_per_A": 0.059}, "notes_on_the_results": {"warnings": ["In the slab of TiNb₃O₆, the elements' potentials have shifted from the bulk's by amounts that differ by 0.25 eV, and their mean places its edges."]}, "run_times": ["structure search with the learned potential PET-MAD and D3 (226 atoms): 391 s on 16 vCPUs (AMD EPYC).", "r²SCAN+rVV10 potentials and edges of a bulk crystal in our DFT code, 2 runs (2 to 20 atoms): 7 to 8 s each on 16 vCPUs (AMD EPYC).", "HSE06 band edges of a bulk crystal in our DFT code (2 atoms): 15 s on 16 vCPUs (AMD EPYC).", "HSE06 band edges of a bulk crystal in our DFT code (20 atoms): 40 s on 60 vCPUs (AMD EPYC).", "r²SCAN+rVV10 relaxation of a slab in our DFT code, 3 runs (66 to 226 atoms): 43 to 813 s each on 16 vCPUs (AMD EPYC).", "r²SCAN+rVV10 single point of a slab in our DFT code, 3 runs (66 to 226 atoms): 42 to 464 s each on 16 vCPUs (AMD EPYC)."]}